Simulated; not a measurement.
{"formula": "YSb5O12", "space_group": "R-3m", "property": "Bader charges", "method": {"name": "r²SCAN, with Bader's analysis of the density", "program": "our DFT code", "known_error": "In our tests on over 100 crystals, our DFT code's and VASP's mean charges of an element differed by 0.01 e in the median, and by about 0.3 e at most, in perchlorates, where our DFT code's match a calculation with all the electrons."}, "notes": ["Sites are numbered by element in the order of the structure's list, and are given only where an element's atoms differ by 0.05 e or more.", "A Bader charge is not an oxidation state: in a salt it's usually smaller, and in an alloy it also counts how the atoms share the space.", "Our own script averages the atoms' charges, and gives any maximum of the density on a bond between two like atoms of a non-metal or metalloid to those atoms.", "The values leave out spin–orbit coupling.", "The remaining notes are on the crystal's structure and ground state.", "The gap in r²SCAN is typically 20 to 30% too narrow, by our tests."], "values": {"mean_charges_e": {"Y": 2.34, "Sb": 2.68, "O": -1.31}, "charges_of_unlike_sites_e": {"Sb1": 2.04, "Sb2": 3.11}, "mean_basin_volumes_Å3": {"Y": 12.7, "Sb": 13.8, "O": 13.5}}, "structure": {"cell": {"a": 7.274, "c": 15.963}, "sites": [["Y", "3a", 0, 0, 0], ["Sb", "6c", 0, 0, 0.3539], ["Sb", "9d", 0.5, 0, 0.5], ["O", "18h", 0.1236, 0.8764, 0.1305], ["O", "18h", 0.1323, 0.8677, 0.7131]], "relaxed_in": "r²SCAN", "starting_structure": "a guess, made by putting other elements into another crystal's structure, and relaxing or resizing it with learned potentials"}, "ground_state": {"method": "r²SCAN", "program": "our DFT code", "energy_above_hull_meV_per_atom": 39, "magnetic_order": "none"}, "run_times": {"this_property": ["Our DFT code, r²SCAN single point with Bader charges (18 atoms, 175 k-points): 32 s on 4 vCPUs (AMD EPYC)."]}}